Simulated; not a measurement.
{"formula": "Ag6AtCl5", "space_group": "C2/m", "property": "Bader charges", "method": {"name": "r²SCAN, with Bader's analysis of the density", "program": "our DFT code", "known_error": "In our tests on over 100 crystals, our DFT code's and VASP's mean charges of an element differed by 0.01 e in the median, and by about 0.3 e at most, in perchlorates, where our DFT code's match a calculation with all the electrons."}, "notes": ["A Bader charge is not an oxidation state: in a salt it's usually smaller, and in an alloy it also counts how the atoms share the space.", "Our own script averages the atoms' charges, and gives any maximum of the density on a bond between two like atoms of a non-metal or metalloid to those atoms.", "The values leave out spin–orbit coupling.", "The remaining notes are on the crystal's structure and ground state.", "Nearly all the compounds of At from which the hull is built are copies of like elements' compounds, so a missing competing phase is likelier than usual.", "Spin–orbit coupling, left out unless a result names it, is strong in At. In our r²SCAN tests it raised four astatides' formation energies by 0.2 eV per At atom, lowered KAtF₄'s by as much, and narrowed the astatides' gaps by up to 0.9 eV.", "r²SCAN puts Cu's and Ag's filled d levels too high, so such a compound's gap is typically 1 to 2 eV too narrow, and can close.", "With spin–orbit coupling a gap in r²SCAN is usually too narrow, so it needn't be nearer the real one than the gap without."], "values": {"mean_charges_e": {"Ag": 0.56, "At": -0.22, "Cl": -0.63}, "mean_basin_volumes_Å3": {"Ag": 19.9, "At": 35.7, "Cl": 24.1}}, "structure": {"cell": {"a": 6.975, "b": 12.049, "c": 6.948, "beta": 109.34}, "sites": [["Ag", "4i", 0.2684, 0, 0.7386], ["Ag", "8j", 0.2364, 0.3217, 0.7436], ["At", "2a", 0, 0, 0], ["Cl", "2d", 0, 0.5, 0.5], ["Cl", "4g", 0, 0.3348, 0], ["Cl", "4h", 0, 0.169, 0.5]], "relaxed_in": "r²SCAN", "starting_structure": "a guess, made by putting other elements into another crystal's structure, with its cell estimated from like compounds, by learned potentials and a fit to DFT's volumes"}, "ground_state": {"method": "r²SCAN", "program": "our DFT code", "energy_above_hull_meV_per_atom": 21, "magnetic_order": "none"}, "run_times": {"this_property": ["Our DFT code, r²SCAN single point with Bader charges (12 atoms, 135 k-points): 47 s on 4 vCPUs (Intel Xeon)."]}}